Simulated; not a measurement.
{"film": "amorphous In–Sn–Zn oxide (In:Sn:Zn = 1:1:1)", "defect": "an oxygen vacancy", "series": "Oxygen vacancies in amorphous In–Sn–Zn oxide (In:Sn:Zn = 1:1:1), from site to site", "method": "Plane-wave PAW DFT in our DFT code, at the one k-point (¼, ¼, ¼) and at the film's own fixed lattice. r²SCAN found the structures, with the middle of a smooth cutoff at 330 eV in the searches and then at 540 eV. HSE06, DD-PBE0 and HISS are single points at those structures, at 510 eV. DD-PBE0 has 1/ε∞ = 0.256 of exact exchange, by the film's calculated ε∞, and HISS is a double range-separated hybrid. An even number of electrons was relaxed without spin, and then tested for a lower magnetic state in r²SCAN, but in the hybrids only at saddles with a narrow gap. \"HSE06, relaxed\" is no single point, but has each structure converged again in HSE06. At each charge DFT relaxed starting structures about the site, and for a full shell that stayed there a learned potential proposed more. The lowest form at the site was taken, which needn't be the lowest in the cell. Where hops were searched, it then settled, step by step, into any lower minimum that it reaches with its electrons kept, either over less than 0.2 eV or, if that minimum is no hop away, by a way no higher than its lowest hop. Values are for the settled form unless they say otherwise. A vacancy lies at that O site of the perfect film which is left over when all O are matched to those by the least movement, so it can move while trapped electrons stay on some of the same metals. An ionised one often settles at another site, and its main level then includes that move. Annealing, which wasn't done, would let an ionised one find lower sites and the glass close up further about it, and so raise its levels. Where no other start held two electrons, some moved metals or an O by 1 to 3 Å to make room for them, and how fast such a form arises is unknown. A hop moves an O or H by over 1.5 Å to another site, or changes what an H is bonded to. It keeps any trapped electrons at every minimum and saddle on its way, and in r²SCAN has a barrier back of at least 0.15 eV. Its barrier is r²SCAN's highest saddle over the start, with no zero-point energy or correction for images. Where it has several, those within 0.1 eV of that one were tested too, and some lower ones, as where its prefactor is large. Its rate adds the waiting time over any of them that lengthens the wait by a quarter or more in some method. An untested one may still be the slowest. A rate is along that one way, and counts no time in any minimum but the start. A hop's end may fall further. A single hop may be undone, so these aren't the activation energies of diffusion. Climbing-image nudged elastic bands (NEBs) ran towards the likeliest neighbouring minima. A saddle was sought at each hump, and any that converged was relaxed down both sides, until saddles, or NEBs with no hump, joined the two ends, or a few rounds had run. The lowest hops found are given, with each sort of end in turn. Rates are from harmonic transition-state theory with quantum modes and no thermal expansion, times Skodje and Truhlar's tunnelling factor for a parabolic barrier. A prefactor is one saddle's rate divided by exp(−barrier/kT), so it includes the zero-point energy, which the barrier leaves out. Every method's rate has r²SCAN's prefactor, in which any other mode within 15 cm⁻¹ of zero counts as 15. The modes are the whole cell's, at the lower cutoff. Structures and charges are r²SCAN's. A metal counts as bonded to O and to H within 2.65 and 2.45 Å for In, 2.6 and 2.35 Å for Sn and 2.5 and 2.25 Å for Zn. A bond to O is broken or made if it passes that by 0.15 Å on both sides. Coordinates are in Å from the O, the vacant site, the H or the middle of two H.", "film's_making": "The film is modelled by 6 cubic and periodic cells of 150 atoms, with no surface and no hydrogen of their own. They're fully oxidised (In at +3, Sn at +4, Zn at +2), so no cation dopes them, and they have no carriers. A learned potential cooled each from a melt, at 30 K/ps from 1,900 to 700 K, at no pressure. Its cations began mixed at random, and cells so small can't show whether they would separate. 1 more of this film's cells was dropped for beginning to crystallise. r²SCAN relaxed the cells to zero pressure, though a cube keeps a shear stress, mostly of 1 to 2 GPa, and aged them: it put a vacancy (neutral, and +2) or a proton at each O, or a hydride beside each metal atom, relaxed, undid that and relaxed again, and kept forms that were over 0.04 eV lower with no O–O or metal–metal bond. A wider search can still find lower ones. A sputtered or ALD film isn't made so, and its structure may differ.", "known_errors": "A random sample of defects was repeated, across some tens of amorphous oxides of In or Sn with various other cations. At the same structures, 55 r²SCAN barriers differed in VASP by 0.04 eV (root mean square; 5% of their mean). Against the RPA at the same structures, 227 barriers differed by 14% of their mean in r²SCAN, 8% in HSE06, 7% in DD-PBE0 and 18% in HISS (root mean squares). On average r²SCAN's were 7% lower, and HISS's 7% higher. The following tests are of the same methods in amorphous In–Ga–Zn oxides, and not in this film. At 34 sites r²SCAN's search was repeated with twice the effort and another seed. Of their 50 lowest barriers, 37 stayed within 0.05 eV. The rest moved by a median of 24%, and three several-fold, mostly as the defect began in another form. At the full cutoff and with opposite finite differences, 12 hops' r²SCAN prefactors moved by 0.08 of a decade (root mean square; 20%), but the harmonic approximation itself wasn't tested. Converged again in cells eight times as large, in r²SCAN at the lower cutoff, 61 barriers moved by 0.10 eV (root mean square; 12% of their mean), and most where the defect rearranges the film widely. Nine more had saddles whose filled level lay over r²SCAN's conduction edge or within 0.3 eV of it, and at least four of those ionised. Even with their electrons kept at the defect, the nine fell by 25% on average (17% in HSE06 at those structures), and two by over 75%. ", "lab_check": "Nothing that this method gives for defects in this film has been checked against measurements. Against six measured amorphous oxides with Sn or Mg, HSE06's gaps were on average 31% too narrow, and HISS's and DD-PBE0's 12 and 15% off (root mean squares). What follows is of the same method in oxides of In, Ga and Zn alone. We found no measured barrier or rate that is known to be this defect's, so these values are unchecked. Models of films' anneals and transistors' drift that were built on like calculations have missed their tests against measurements.", "cell": {"atoms": "In20 Sn20 Zn20 O90", "side_Å": 12.47, "film's_density_g/cm³": 6.49}, "site": "cell 5, site 89 (InSn2), an O that was chosen at random, apart from its cell's others", "charges": [{"charge": "+2", "start": {"vacant_O_site_in_the_perfect_film": {"its_metals_(and_how_many_O_each_has)": "Sn at 2.09 Å (6 O), Sn at 2.10 Å (6 O), In at 2.12 Å (5 O)", "Bader_charge_e": -1.29, "electron's_potential_energy_over_the_mean_at_O_eV": 0.49}}, "search": "12 relaxations at neighbouring places, 23 NEBs and 29 saddles", "hops": [{"hop": "the vacancy moves", "saddles_on_the_way": 1, "film's_change": {"furthest_move": "O by 1.66 Å", "move_over_0.5_Å": "1 O", "bonds_broken": "1 Sn–O", "bonds_made": "1 Sn–O"}, "saddle": {"its_unstable_mode_moves_most": "O", "moving_O's_metals": "Sn at 1.97 Å (5 O), In at 2.04 Å (5 O)", "atoms_within_3.5_Å_of_the_moving_O_xyz": "O 0.00 0.00 0.00; Sn 0.51 -0.79 1.73; In -0.83 -0.73 -1.71; O -0.11 1.05 2.42; Zn 0.71 2.47 1.19; O 0.66 -2.63 0.84; O 2.13 1.94 0.00; Sn 2.97 0.12 -0.09; O 0.00 0.75 -2.95; Sn -2.03 1.28 1.90; O 0.69 -2.07 -2.18; O 2.47 -0.27 1.85; O -1.18 2.93 0.69; O -2.92 -1.19 -1.52; O -3.35 0.89 0.49", "imaginary_wavenumber_cm⁻¹": 131}, "end": {"metals_about_the_emptied_site": "InSn2"}, "end_over_the_start_eV": {"r²SCAN": -0.16, "HSE06": -0.14, "DD-PBE0": -0.14, "HISS": -0.1, "HSE06, relaxed": -0.14}, "barrier_eV": {"r²SCAN": 0.31, "HSE06": 0.33, "DD-PBE0": 0.33, "HISS": 0.38, "HSE06, relaxed": 0.33}, "barrier's_range_across_methods": {"eV": 0.07, "percent_of_their_mean": 21}, "zero-point_change_eV": -0.01, "rates": {"100 °C": {"prefactor_THz": 4.3, "log10_of_the_rate_per_second": {"r²SCAN": 8.5, "HSE06": 8.2, "DD-PBE0": 8.1, "HISS": 7.6, "HSE06, relaxed": 8.2}, "range_in_decades": 0.9}, "250 °C": {"prefactor_THz": 4.2, "log10_of_the_rate_per_second": {"r²SCAN": 9.7, "HSE06": 9.4, "DD-PBE0": 9.4, "HISS": 9.0, "HSE06, relaxed": 9.5}, "range_in_decades": 0.7}, "400 °C": {"prefactor_THz": 4.2, "log10_of_the_rate_per_second": {"r²SCAN": 10.3, "HSE06": 10.2, "DD-PBE0": 10.1, "HISS": 9.8, "HSE06, relaxed": 10.2}, "range_in_decades": 0.5}}}, {"hop": "the vacancy moves", "saddles_on_the_way": 2, "film's_change": {"furthest_move": "O by 3.63 Å", "move_over_0.5_Å": "4 O, 3 Zn and 1 Sn", "bonds_broken": "2 In–O and 3 Zn–O", "bonds_made": "2 In–O, 1 Sn–O and 2 Zn–O"}, "saddle": {"its_unstable_mode_moves_most": "O", "moving_O's_metals": "Sn at 1.96 Å (5 O), In at 2.05 Å (6 O)", "atoms_within_3.5_Å_of_the_moving_O_xyz": "O 0.00 0.00 0.00; Sn -0.38 0.87 1.72; In 1.06 -0.72 -1.60; O -1.20 -1.37 -1.69; O -2.29 0.90 0.94; Sn -2.53 -0.57 -0.49; O 1.66 1.07 2.02; O 2.80 -0.34 -0.33; Sn 2.43 -0.79 1.61; O -0.73 -0.64 2.92; Zn -2.34 2.52 -0.27", "imaginary_wavenumber_cm⁻¹": 126}, "end": {"metals_about_the_emptied_site": "In2SnZn"}, "end_over_the_start_eV": {"r²SCAN": 0.33, "HSE06": 0.35, "DD-PBE0": 0.35, "HISS": 0.33, "HSE06, relaxed": 0.3}, "barrier_eV": {"r²SCAN": 1.09, "HSE06": 1.11, "DD-PBE0": 1.11, "HISS": 1.13, "HSE06, relaxed": 1.09}, "barrier's_range_across_methods": {"eV": 0.05, "percent_of_their_mean": 4}, "zero-point_change_eV": -0.01, "other_saddles_that_slow_it": [{"over_r²SCAN's_highest_eV": {"r²SCAN": -0.09, "HSE06": -0.07, "DD-PBE0": -0.07, "HISS": 0.01}, "imaginary_wavenumber_cm⁻¹": 73, "zero-point_change_eV": -0.02, "prefactor_THz": {"100 °C": 27.0, "250 °C": 26.0, "400 °C": 26.0}}], "rates": {"100 °C": {"prefactor_THz": 26.0, "log10_of_the_rate_per_second": {"r²SCAN": -1.3, "HSE06": -1.6, "DD-PBE0": -1.6, "HISS": -2.3, "HSE06, relaxed": -1.4}, "range_in_decades": 1.0}, "250 °C": {"prefactor_THz": 27.0, "log10_of_the_rate_per_second": {"r²SCAN": 2.9, "HSE06": 2.7, "DD-PBE0": 2.7, "HISS": 2.1, "HSE06, relaxed": 2.8}, "range_in_decades": 0.8}, "400 °C": {"prefactor_THz": 28.0, "log10_of_the_rate_per_second": {"r²SCAN": 5.2, "HSE06": 5.0, "DD-PBE0": 5.0, "HISS": 4.6, "HSE06, relaxed": 5.2}, "range_in_decades": 0.6}}, "notes": ["Its rates count the other saddle given too, while the barrier and the prefactor beside them are those of r²SCAN's highest alone. A height over it is from single points at both saddles, as the search left them, with spin tested only at a narrow gap. Relaxed HSE06 takes HSE06's."]}, {"hop": "the vacancy moves", "saddles_on_the_way": 1, "film's_change": {"furthest_move": "O by 2.59 Å", "move_over_0.5_Å": "2 O, 1 Sn and 1 Zn", "bonds_broken": "2 Zn–O", "bonds_made": "1 In–O, 1 Sn–O and 1 Zn–O"}, "saddle": {"its_unstable_mode_moves_most": "O", "moving_O's_metals": "Sn at 2.00 Å (5 O), Sn at 2.08 Å (6 O)", "atoms_within_3.5_Å_of_the_moving_O_xyz": "O 0.00 0.00 0.00; Sn -0.20 1.99 0.10; Sn 2.07 -0.07 0.22; O 1.69 1.87 0.84; O -1.95 1.68 -0.85; O 1.72 -0.96 2.01; Zn -2.45 -1.29 1.15; O 2.42 0.56 -1.70; O 2.34 -1.97 -0.61; O -1.10 -0.43 -3.02; In 1.01 -0.05 -3.14; O -2.99 -1.31 -0.64; Sn -2.72 0.15 -1.98; Zn 0.50 -0.25 3.32", "imaginary_wavenumber_cm⁻¹": 63}, "end": {"metals_about_the_emptied_site": "SnZn2"}, "end_over_the_start_eV": {"r²SCAN": 0.85, "HSE06": 0.87, "DD-PBE0": 0.87, "HISS": 0.86}, "barrier_eV": {"r²SCAN": 1.21, "HSE06": 1.27, "DD-PBE0": 1.28, "HISS": 1.36, "HSE06, relaxed": 1.27}, "barrier's_range_across_methods": {"eV": 0.16, "percent_of_their_mean": 12}, "zero-point_change_eV": 0.0, "rates": {"100 °C": {"prefactor_THz": 2.3, "log10_of_the_rate_per_second": {"r²SCAN": -4.0, "HSE06": -4.8, "DD-PBE0": -4.9, "HISS": -6.1, "HSE06, relaxed": -4.8}, "range_in_decades": 2.1}, "250 °C": {"prefactor_THz": 2.3, "log10_of_the_rate_per_second": {"r²SCAN": 0.7, "HSE06": 0.1, "DD-PBE0": 0.0, "HISS": -0.8, "HSE06, relaxed": 0.1}, "range_in_decades": 1.5}, "400 °C": {"prefactor_THz": 2.3, "log10_of_the_rate_per_second": {"r²SCAN": 3.3, "HSE06": 2.8, "DD-PBE0": 2.8, "HISS": 2.1, "HSE06, relaxed": 2.8}, "range_in_decades": 1.2}}, "notes": ["At the end, relaxing in HSE06 led to another structure, with a move of 1.3 Å, so that has no value."]}]}, {"charge": "0", "start": {"vacant_O_site_in_the_perfect_film": {"its_metals_(and_how_many_O_each_has)": "Sn at 2.09 Å (6 O), Sn at 2.10 Å (6 O), In at 2.12 Å (5 O)", "Bader_charge_e": -1.29, "electron's_potential_energy_over_the_mean_at_O_eV": 0.49}, "trapped_electrons": {"of_the_highest_filled_level": "Sn with 4 O has 26% (and gains 0.91 e), In with 5 O has 6% (and gains 0.18 e)", "closest_of_those_metals": "Sn–In at 3.01 Å, against 3.23 in the perfect film"}}, "search": "13 relaxations at neighbouring places, 11 NEBs and 20 saddles", "ionising": "It can give electrons to the conduction band. In r²SCAN the lowest such way found has its top 0.03 eV over the start. That is only an upper bound, and has no rate, since the band lies well over its true edge at this k-point.", "hops": "None with a converged saddle and its electrons trapped all the way was found within about 3.5 eV, which doesn't show that there is none.", "notes": ["The search went on past any minimum in which its electrons stayed on the same two metals, or in the same lone pair of a Sn, Sb or Ge, and counted that as its own site."]}], "note_on_the_runs": "A run of rough relaxations has up to four, with the time of all and the steps of the longest.", "run_times": ["rough r²SCAN relaxations of a search, in our DFT code, 7 runs (149 atoms): 47 to 787 s each on 4 vCPUs (AMD EPYC, Intel Xeon).", "rough r²SCAN bands, with their saddles and descents, in our DFT code, 34 runs (149 atoms): 170 to 6,417 s each on 4 vCPUs (AMD EPYC, Intel Xeon).", "r²SCAN saddle search and single point, in our DFT code, 4 runs (149 atoms): 266 to 708 s each on 8 vCPUs (Intel Xeon).", "single points in HSE06, DD-PBE0, HISS, with the search for lower states, in our DFT code, 5 runs (149 atoms): 826 to 1,923 s each on 16 vCPUs (AMD EPYC, Intel Xeon).", "HSE06 saddle search and single point, in our DFT code, 3 runs (149 atoms): 28 to 36 s each on one H100.", "r²SCAN relaxation and single point, in our DFT code, 3 runs (149 atoms): 157 to 617 s each on 8 vCPUs (AMD EPYC, Intel Xeon).", "HSE06 relaxation and single point, in our DFT code, 3 runs (149 atoms): 378 to 653 s each on 16 vCPUs (AMD EPYC, Intel Xeon).", "the whole cell's rough r²SCAN force constants, by finite differences, in our DFT code, 2 runs (149 atoms): 2,772 to 3,521 s each on 16 vCPUs (AMD EPYC).", "single points in HSE06, DD-PBE0, HISS, with the search for lower states, in our DFT code (149 atoms): 40 s on one H100.", "the whole cell's rough r²SCAN force constants, by finite differences, in our DFT code, 3 runs (149 atoms): 139 to 145 s each on one H100.", "single points in r²SCAN, HSE06, DD-PBE0, HISS, with the search for lower states, in our DFT code, 2 runs (149 atoms): 37 to 39 s each on one H100."]}